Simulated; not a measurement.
{"series": "Pb at the grain boundaries of Mo (bcc)", "what_changes": "the boundary", "about": "These values are gathered from the members' own records, and the series may have further members that aren't given here. A pair of members is compared in the methods that have both. The methods disagree on it if two put it in opposite orders, each by more than any stated margin, and it's otherwise too close to tell if one is within that margin. Signs are counted likewise. A percentage is null where the mean size is within the margin. Agreement between methods doesn't show that they're right.", "quantities": [{"quantity": "segregation energy, in eV: the guest's lowest form at the boundary less its lowest in the bulk, so negative where it's bound", "methods_and_checks": ["r²SCAN relaxations, from a learned potential's search, with the other methods as single points on those structures, scaled to their own lattices. They're at 0 K, with one guest in a small periodic cell. In our tests on 14 cases in metals, twice the area moved the lowest segregation energy by 0.04 eV on average (6% of the mean size, and at most 0.20 eV), and the change in the work of separation by 0.05 eV on average (5% of the mean size, and at most 0.39 eV). Harder searches on other potentials found a form over 0.05 eV lower, in the bulk or at the boundary, in none of 40 random cases, and on the faces in 1 of 40. This sort missed its lab check, of segregation energies in metals. Differences between guests' enthalpies in one metal were off by 0.43 eV, or 139% of their measured size. The median of three of our higher-energy boundaries stood for a polycrystal. Ours is the lowest site's energy at 0 K, while a measurement is made hot, and averages over many sites."], "members": [{"member": "Σ3 (112)[1-10] symmetric tilt boundary", "r²SCAN": -0.41, "PBEsol": -0.37, "RPBE": -0.38}, {"member": "Σ5 (310)[001] symmetric tilt boundary", "r²SCAN": -1.07, "PBEsol": -1.07, "RPBE": -1.07}, {"member": "Σ9 (114)[1-10] symmetric tilt boundary", "r²SCAN": -1.9, "PBEsol": -1.87, "RPBE": -1.87}, {"member": "Σ5 (210)[001] symmetric tilt boundary", "r²SCAN": -1.49, "PBEsol": -1.4, "RPBE": -1.42}], "agreement": {"margin": 0.05, "all methods": {"on_each_member's_sign": {"agree": 4, "disagree": 0}, "on_each_pair's_order": {"agree": 6, "disagree": 0}}, "PBEsol against r²SCAN": {"on_each_member's_sign": {"agree": 4, "disagree": 0}, "on_each_pair's_order": {"agree": 6, "disagree": 0}, "mean_difference": 0.04, "mean_absolute_difference_as_percent_of_the_mean_size": 3.3, "mean_absolute_difference_in_changes_between_members_as_percent_of_their_mean_size": 5.7}, "RPBE against r²SCAN": {"on_each_member's_sign": {"agree": 4, "disagree": 0}, "on_each_pair's_order": {"agree": 6, "disagree": 0}, "mean_difference": 0.0325, "mean_absolute_difference_as_percent_of_the_mean_size": 2.7, "mean_absolute_difference_in_changes_between_members_as_percent_of_their_mean_size": 4.3}}}, {"quantity": "change in the ideal work of separation, in eV for each guest, when the boundary is parted into two free faces, with the guest in its lowest form on or just under either face", "methods_and_checks": ["r²SCAN relaxations, from a learned potential's search, with the other methods as single points on those structures, scaled to their own lattices. They're at 0 K, with one guest in a small periodic cell. In our tests on 14 cases in metals, twice the area moved the lowest segregation energy by 0.04 eV on average (6% of the mean size, and at most 0.20 eV), and the change in the work of separation by 0.05 eV on average (5% of the mean size, and at most 0.39 eV). Harder searches on other potentials found a form over 0.05 eV lower, in the bulk or at the boundary, in none of 40 random cases, and on the faces in 1 of 40. This sort passed its lab check, of the sign of a guest's effect on cohesion in metals. Most of those measurements are loose, and the size of the change is unchecked."], "members": [{"member": "Σ3 (112)[1-10] symmetric tilt boundary", "r²SCAN": -3.37, "PBEsol": -3.31, "RPBE": -3.3}, {"member": "Σ5 (310)[001] symmetric tilt boundary", "r²SCAN": -3.05, "PBEsol": -2.98, "RPBE": -2.96}, {"member": "Σ9 (114)[1-10] symmetric tilt boundary", "r²SCAN": -2.29, "PBEsol": -2.2, "RPBE": -2.2}, {"member": "Σ5 (210)[001] symmetric tilt boundary", "r²SCAN": -2.75, "PBEsol": -2.76, "RPBE": -2.72}], "agreement": {"margin": 0.05, "all methods": {"on_each_member's_sign": {"agree": 4, "disagree": 0}, "on_each_pair's_order": {"agree": 6, "disagree": 0}}, "PBEsol against r²SCAN": {"on_each_member's_sign": {"agree": 4, "disagree": 0}, "on_each_pair's_order": {"agree": 6, "disagree": 0}, "mean_difference": 0.0525, "mean_absolute_difference_as_percent_of_the_mean_size": 2.0, "mean_absolute_difference_in_changes_between_members_as_percent_of_their_mean_size": 8.8}, "RPBE against r²SCAN": {"on_each_member's_sign": {"agree": 4, "disagree": 0}, "on_each_pair's_order": {"agree": 6, "disagree": 0}, "mean_difference": 0.07, "mean_absolute_difference_as_percent_of_the_mean_size": 2.4, "mean_absolute_difference_in_changes_between_members_as_percent_of_their_mean_size": 5.6}}}]}